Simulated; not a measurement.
{"material": "amorphous Al₅₅Si₄₅ oxynitride with 19% N", "family": "silicate, aluminate and oxynitride glasses", "design": {"Al": 55, "Mg": 0, "Sr": 0, "La": 0, "Y": 0, "Sc": 0, "Ta": 0, "Ti": 0, "nitrogen": 19}, "nominal_atomic_percent": {"Al": 21.36, "Si": 17.47, "O": 49.55, "N": 11.62}, "method": "One small cell of this glass, which a learned potential quenched from the melt. r²SCAN in the DFT code relaxed the atoms without spin, in a cell whose volume the potential had set, and HSE06 was run on the result. A gap lies between a cell's highest filled and lowest empty levels at Γ, so tail and defect states count. The formation energy is from the elements' crystals and O₂ and N₂ molecules, with no correction. The quench is many orders of magnitude faster than any real melt's, and the glass has no hydrogen or pores, so a deposited film may be denser or lighter. This composition may crystallise, unmix or lose nitrogen when it is really melted.", "check_against_measurements": "None of these values has been checked against measurements.", "atoms_in_the_cell": {"Al": 17, "N": 9, "O": 40, "Si": 14}, "shows_crystalline_order": false, "formation_energy_ev_per_atom": -2.636, "r2scan_gap_ev": 4.143, "hse06_gap_ev": 5.106, "relaxation": {"converged": true, "steps": 7, "energy_change_ev": -0.065, "largest_force_left_ev_per_angstrom": 0.029}, "structure_from_the_learned_potential": {"cubic_cell_side_angstrom": 9.929, "positions_angstrom": {"Al": [[2.784, 1.174, 1.551], [2.823, 3.837, 8.184], [3.491, 6.035, 2.926], [0.528, 5.755, 6.932], [5.714, 4.786, 3.843], [6.836, 3.031, 8.694], [9.78, 9.736, 1.086], [2.268, 8.24, 6.81], [3.8, 5.978, 6.148], [8.771, 4.286, 4.493], [2.038, 8.278, 0.058], [4.657, 4.011, 0.768], [2.532, 1.565, 4.216], [3.84, 8.652, 4.018], [4.076, 6.587, 9.098], [8.154, 6.781, 3.18], [5.787, 1.336, 1.153]], "N": [[5.707, 9.461, 0.823], [1.812, 2.358, 2.587], [6.289, 4.263, 0.011], [3.962, 8.414, 5.872], [8.447, 9.088, 9.644], [0.771, 1.306, 4.722], [1.389, 9.871, 7.228], [1.761, 0.19, 0.243], [5.797, 3.248, 4.8]], "O": [[7.58, 6.289, 1.649], [5.693, 2.651, 7.407], [4.338, 5.701, 4.528], [9.557, 4.844, 5.847], [9.859, 6.595, 3.567], [9.268, 1.181, 2.091], [6.66, 8.06, 5.889], [1.096, 4.397, 8.089], [4.225, 2.222, 1.017], [0.643, 8.86, 2.417], [2.18, 5.105, 2.254], [8.339, 2.489, 4.306], [2.539, 7.439, 3.543], [1.028, 8.565, 5.12], [3.779, 4.229, 6.707], [2.769, 2.142, 8.472], [0.256, 1.872, 8.725], [7.862, 8.421, 3.669], [2.119, 6.401, 6.437], [0.498, 7.487, 0.155], [8.74, 9.721, 5.918], [3.459, 7.559, 0.913], [4.956, 7.74, 2.897], [6.486, 1.996, 2.542], [8.454, 3.643, 8.498], [9.819, 7.252, 7.603], [4.809, 4.927, 2.282], [9.856, 3.765, 3.132], [3.585, 4.87, 9.443], [5.586, 6.843, 0.21], [3.612, 1.959, 5.503], [6.779, 1.396, 9.539], [3.336, 0.264, 3.17], [7.99, 6.397, 9.096], [0.497, 3.819, 0.579], [2.865, 7.786, 8.496], [6.526, 0.536, 4.761], [4.938, 6.635, 7.456], [5.943, 9.077, 8.106], [7.405, 5.346, 4.013]], "Si": [[1.203, 3.879, 2.047], [0.011, 3.441, 8.987], [5.035, 8.026, 1.301], [4.764, 2.931, 6.118], [0.415, 0.061, 5.82], [1.621, 0.983, 8.569], [6.743, 2.023, 4.114], [6.828, 9.625, 9.4], [6.965, 5.786, 0.268], [0.932, 7.838, 3.603], [5.362, 8.184, 6.844], [7.492, 9.162, 5.032], [9.142, 7.576, 9.063], [9.889, 1.979, 3.355]]}}, "structure_relaxed_by_dft": {"cubic_cell_side_angstrom": 9.929, "positions_angstrom": {"Al": [[2.798, 1.178, 1.541], [2.818, 3.844, 8.175], [3.493, 6.039, 2.929], [0.517, 5.731, 6.933], [5.721, 4.77, 3.837], [6.845, 3.039, 8.686], [9.781, 9.701, 1.079], [2.231, 8.232, 6.792], [3.794, 5.985, 6.136], [8.767, 4.252, 4.505], [2.052, 8.289, 0.056], [4.672, 4.015, 0.759], [2.535, 1.588, 4.207], [3.835, 8.669, 4.018], [4.07, 6.599, 9.099], [8.16, 6.767, 3.198], [5.799, 1.335, 1.156]], "N": [[5.722, 9.458, 0.838], [1.836, 2.359, 2.568], [6.304, 4.27, 0.013], [3.94, 8.418, 5.867], [8.43, 9.095, 9.604], [0.78, 1.294, 4.703], [1.385, 9.879, 7.237], [1.794, 0.196, 0.233], [5.782, 3.235, 4.799]], "O": [[7.562, 6.327, 1.66], [5.682, 2.643, 7.415], [4.357, 5.706, 4.524], [9.553, 4.792, 5.865], [9.865, 6.587, 3.575], [9.273, 1.172, 2.067], [6.648, 8.07, 5.894], [1.094, 4.388, 8.102], [4.243, 2.227, 0.997], [0.647, 8.883, 2.451], [2.165, 5.115, 2.262], [8.335, 2.456, 4.313], [2.536, 7.444, 3.547], [1.025, 8.559, 5.142], [3.781, 4.234, 6.699], [2.776, 2.152, 8.463], [0.255, 1.865, 8.758], [7.883, 8.409, 3.688], [2.11, 6.385, 6.419], [0.467, 7.596, 0.186], [8.738, 9.74, 5.912], [3.468, 7.547, 0.895], [4.942, 7.735, 2.897], [6.489, 2.016, 2.536], [8.465, 3.648, 8.485], [9.85, 7.238, 7.624], [4.801, 4.925, 2.276], [9.862, 3.731, 3.143], [3.594, 4.87, 9.438], [5.597, 6.854, 0.198], [3.599, 1.942, 5.531], [6.776, 1.396, 9.537], [3.356, 0.279, 3.163], [8.027, 6.378, 9.106], [0.488, 3.84, 0.591], [2.837, 7.771, 8.485], [6.52, 0.521, 4.741], [4.931, 6.647, 7.45], [5.904, 9.092, 8.103], [7.415, 5.32, 4.01]], "Si": [[1.206, 3.873, 2.058], [0.01, 3.439, 9.002], [5.043, 8.022, 1.303], [4.754, 2.917, 6.123], [0.416, 0.073, 5.822], [1.622, 0.999, 8.571], [6.738, 2.011, 4.109], [6.811, 9.632, 9.386], [6.986, 5.791, 0.273], [0.927, 7.844, 3.618], [5.344, 8.198, 6.836], [7.494, 9.163, 5.036], [9.138, 7.592, 9.055], [9.88, 1.954, 3.345]]}}, "run_times": ["a learned potential's quench at 7 K/ps in LAMMPS, 4 melts to a run, 4 runs (399 to 402 atoms): 4,085 to 4,207 s each on 4 vCPUs (AMD EPYC).", "a learned potential's quench of 6 small cells in LAMMPS (80 atoms): 241 s on 4 vCPUs (AMD EPYC).", "r²SCAN relaxation, 6 runs (80 to 82 atoms): 17 to 52 s each on 16 vCPUs (Intel Xeon).", "r²SCAN single point, 6 runs (80 to 82 atoms): 6 to 22 s each on 16 vCPUs (Intel Xeon).", "HSE06 single point, 6 runs (80 to 82 atoms): 15 to 38 s each on 16 vCPUs (Intel Xeon)."]}